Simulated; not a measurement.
{"material": "Pnma NiSi(001) on Fm-3m SrSe(100)", "family": "metals on semiconductors and insulators", "design": {"substrate": "SrSe", "film": "NiSi", "fit": 1}, "method": "One abrupt interface between two stoichiometric slabs in vacuum, at 0 K, with the film strained to the substrate. Indices are on the axes of each space group's standard setting. Each crystal was relaxed beforehand in r²SCAN+rVV10 in VASP. The learned potential PET-MAD ranked its faces and endings, and with D3 chose the arrangement, and but for magnetic metals and some other magnets set the film's thinning and inner displacements and each slab's far face, which DFT holds as they are. r²SCAN+rVV10 in our DFT code (PAW, 480 eV, dipole correction) relaxed up to 6 Å on each side of the interface, and the same atoms of each slab alone, for up to three pairs of endings. The values are those of the pair with the highest work of separation less the cost of its two cuts, which is the potential's less what the bare slabs gain in DFT. Band edges are those of the unstrained bulk crystals in HSE06, plus any spin–orbit shift from r²SCAN in VASP, lined up by the atoms' potentials in each slab's middle, and followed to the interface along any field there.", "check_against_measurements": {"summary": "The barriers were compared with published measurements on 249 pairs, whatever face was measured and with a pair's two barriers related by its measured gap, and were 0.45 eV off for electrons and 0.53 for holes (root mean square), with the largest misses on wide gaps. Their differences between two substrates under one metal beat predicting none, though for electrons only narrowly without the gaps of over 5 eV, but those between two metals on one substrate didn't: they were 0.44 eV off against 0.38, though 70% of those measured at 0.2 eV or more had the right sign. The works were compared with those of 62 pairs, mostly from liquid drops on ceramics or glass and then raised by 28% (the median by which the solid metals' calculated surface energies exceed their liquids' measured surface tensions), and were 0.76 J/m² too high on average, most of all on nitrides, SiC and diamond, and their differences were worse than predicting none (1.04 against 0.54 J/m²). The dipole is unchecked. Where two metals' barriers were calculated to differ by 0.65 eV or more, the measured difference was typically a third of that, so a ranking of metals is the calculation's, and may not hold in real contacts. The 25 electron barriers that were calculated at 0.6 eV or less, with 1.5 eV or more for holes, were 0.5 eV too low on average. About a fifth of the library was added after this comparison: most of its magnets, ordered alloys and semimetals, every crystal of over 24 atoms, and those with Pr, Nd or a noble gas. Eleven electron barriers with those metals, seven of them Cr's, were then 0.77 eV off, or 0.43 without Cr on BN, which was 2.2 eV too low. Three more were stopped unfinished.", "properties": {"electron barrier": {"bar": "missed, with an error in a change of substrate of 0.63 eV, against a bar of 0.40 and 1.31 for predicting no change", "least_change_taken_as_resolved": "0.65 eV"}, "hole barrier": {"bar": "missed, with an error in a change of substrate of 0.80 eV, against a bar of 0.40 and 1.71 for predicting no change", "least_change_taken_as_resolved": "0.8 eV"}}, "failed": {"a barrier's change between two metals on one substrate": "an error of 0.44 eV, against a bar of 0.40 and 0.38 for predicting no change", "work of separation": "an error in a change of 1.04 J/m², against a bar of 0.45 and 0.54 for predicting no change"}}, "known_limit": "Against measurements of liquid metals on crystals with a gap, this method's works of separation did worse than predicting no change. They are those of ideal, clean faces, and can be many times the measured ones, above all on diamond, SiC and nitrides. Our DFT code often warns that a k-mesh, which is shifted off Γ, lacks the crystal's symmetry. For 107 bulk crystals with that warning, the HSE06 gaps were within 0.1 eV of VASP's. Its effect on the slabs is untested.", "warnings": ["Nothing tests how far the two crystals would react in time, or whether this interface could be grown. Other faces, endings or oxygen contents can give very different values."], "substrate": {"formula": "SrSe", "space_group": "Fm-3m", "lattice_lengths_A": [6.251, 6.251, 6.251], "face": "(100)", "cells_in_the_ending": 1, "outer_planes_before_relaxing": "SrSe, SrSe at 3.1 Å", "on_the_relaxed_bare_face": "each element's outermost atom lies at a depth of 0.0 Å for Se and 0.1 Å for Sr", "hse06_gap_eV": 2.94, "r2scan_rvv10_gap_without_spin_orbit_coupling_eV": 2.6, "spin_orbit_coupling_included": true, "bare_ionisation_energy_eV": 4.91, "bare_electron_affinity_eV": 1.97}, "film": {"formula": "NiSi", "space_group": "Pnma", "lattice_lengths_A": [5.109, 3.329, 5.567], "face": "(001)", "cells_in_the_ending": 1, "outer_planes_before_relaxing": "Si, Ni at 0.6 Å, Ni at 1.3 Å, Si at 1.9 Å", "on_the_relaxed_bare_face": "each element's outermost atom lies at a depth of 0.0 Å for Si and 0.7 Å for Ni", "note": "The lattice lengths are the unstrained crystal's, and the bare levels the strained film's.", "bare_work_function_eV": 4.66}, "fit": "6 cells of NiSi(001) on 5 of SrSe(100), with [100] along [01-3], in 97.7 Å² and 180 atoms; the film is strained by −1.0% and −3.3% in the plane and +2.7% along its normal", "values": {"electron_barrier_eV": 0.69, "hole_barrier_eV": 2.25, "work_of_separation_J_per_m2": 0.83, "shortest_distance_across_A": 2.42, "interface_dipole_eV": 2.0}, "standard_errors": {}, "definitions": {"electron_barrier_eV": "The substrate's conduction edge less the Fermi level.", "hole_barrier_eV": "The Fermi level less the substrate's valence edge.", "work_of_separation_J_per_m2": "The energy to part the interface into two relaxed slabs, with the film still strained.", "shortest_distance_across_A": "The shortest distance between an atom of the substrate and one of the film.", "interface_dipole_eV": "How far joining raises the film's levels against the substrate's, from where a common vacuum level puts them."}, "search": ["the learned potential PET-MAD, with D3's dispersion, relaxed 32 placings, and has a work of separation of 0.95 J/m² for this one", "SrSe ends, before relaxing and in one cell of its face, in SrSe, SrSe at 3.1 Å", "NiSi ends, before relaxing and in one cell of its face, in Si, Ni at 0.6 Å, Ni at 1.3 Å, Si at 1.9 Å"], "other_endings": [], "bonding": "shortest distance across 2.42 Å (Si–Se, the film's atom first); contacts within 1.17 times their covalent radii and 0.7 Å of both atoms' shortest: Si–Se 4.1 per nm² at 2.42–2.59 Å, Ni–Se 1.0 per nm² at 2.82 Å, Ni–Sr 8.2 per nm² at 3.11–3.72 Å, Si–Sr 3.1 per nm² at 3.13–3.28 Å", "structure": {"cell_A": [[4.42, 8.84, 0.0], [-8.84, 4.42, 0.0], [0.0, 0.0, 44.8]], "symbols": "Sr Se Sr Se Sr Se Sr Se Sr Se Sr Se Sr Se Sr Se Sr Se Sr Se Sr Se Sr Se Sr Se Sr Se Sr Se Sr Se Sr Se Sr Se Sr Se Sr Se Sr Se Sr Se Sr Se Sr Se Sr Se Sr Se Sr Se Sr Se Sr Se Sr Se Si Ni Ni Si Si Ni Ni Si Si Ni Ni Si Si Ni Ni Si Si Ni Ni Si Si Ni Ni Si Si Ni Ni Si Si Ni Ni Si Si Ni Ni Si Si Ni Ni Si Si Ni Ni Si Si Ni Ni Si Si Ni Ni Si Si Ni Ni Si Si Ni Ni Si Si Ni Ni Si Si Ni Ni Si Si Ni Ni Si Si Ni Ni Si Si Ni Ni Si Si Ni Ni Si Si Ni Ni Si Si Ni Ni Si Si Ni Ni Si Si Ni Ni Si Si Ni Ni Si Si Ni Ni Si Si Ni Ni Si Si Ni Ni Si Si Ni Ni Si", "substrate_atoms": 60, "positions_from_the_learned_potential_A": [[-2.21, 6.63, 6.99], [-4.42, 4.42, 6.91], [-4.42, 4.43, 10.02], [-2.21, 6.63, 10.05], [-2.21, 6.63, 13.16], [-4.42, 4.42, 13.16], [-4.42, 4.42, 16.29], [-2.21, 6.63, 16.29], [-2.15, 6.63, 19.37], [-4.42, 4.45, 19.35], [-4.41, 4.58, 22.39], [-2.07, 6.57, 22.5], [-2.21, 11.05, 6.99], [-4.42, 8.84, 6.91], [-4.42, 8.85, 10.02], [-2.21, 11.05, 10.05], [-2.21, 11.05, 13.16], [-4.42, 8.84, 13.16], [-4.42, 8.84, 16.29], [-2.21, 11.05, 16.29], [-2.2, 11.07, 19.4], [-4.38, 8.82, 19.45], [-4.43, 8.81, 22.57], [-2.18, 11.19, 22.59], [-6.63, 6.63, 6.99], [0.0, 0.0, 6.91], [-8.84, 4.43, 10.02], [-6.63, 6.63, 10.05], [-6.63, 6.63, 13.16], [0.0, 0.0, 13.16], [0.0, 0.0, 16.29], [-6.63, 6.63, 16.29], [-6.65, 6.63, 19.42], [4.4, 8.83, 19.46], [4.38, 8.81, 22.63], [-6.66, 6.57, 22.58], [2.21, 6.63, 6.99], [0.0, 4.42, 6.91], [0.0, 4.43, 10.02], [2.21, 6.63, 10.05], [2.21, 6.63, 13.16], [0.0, 4.42, 13.16], [0.0, 4.42, 16.29], [2.21, 6.63, 16.29], [2.2, 6.6, 19.33], [-0.0, 4.39, 19.44], [0.01, 4.26, 22.66], [2.19, 6.55, 22.33], [-2.21, 2.21, 6.99], [0.0, 8.84, 6.91], [0.0, 8.85, 10.02], [-2.21, 2.21, 10.05], [-2.21, 2.21, 13.16], [0.0, 8.84, 13.16], [0.0, 8.84, 16.29], [-2.21, 2.21, 16.29], [-2.23, 2.21, 19.33], [-0.01, 8.85, 19.47], [0.01, 8.9, 22.74], [-2.35, 2.25, 22.35], [0.88, 3.13, 37.89], [0.07, 5.19, 37.38], [1.19, 7.43, 36.73], [1.99, 5.35, 36.2], [-0.29, 4.48, 35.21], [0.5, 2.37, 34.58], [1.61, 4.59, 33.95], [0.82, 6.7, 33.3], [0.88, 3.14, 32.4], [0.1, 5.25, 31.75], [1.2, 7.46, 31.1], [1.99, 5.35, 30.45], [-0.27, 4.45, 29.54], [0.54, 2.34, 28.88], [1.62, 4.57, 28.25], [0.78, 6.6, 27.56], [1.0, 3.01, 26.66], [0.32, 5.1, 25.78], [0.8, 7.52, 25.46], [2.17, 5.95, 24.69], [3.09, 7.55, 37.89], [2.28, 9.61, 37.38], [-1.02, 3.01, 36.73], [-0.22, 0.93, 36.2], [1.92, 8.9, 35.21], [2.71, 6.79, 34.58], [3.82, 9.01, 33.95], [-1.39, 2.28, 33.3], [3.09, 7.56, 32.4], [2.31, 9.67, 31.75], [-1.01, 3.04, 31.1], [-0.22, 0.93, 30.45], [1.96, 8.92, 29.56], [2.67, 6.83, 28.85], [3.78, 9.0, 28.15], [-1.43, 2.3, 27.66], [2.91, 7.68, 26.43], [2.01, 9.84, 26.02], [-0.92, 2.98, 25.53], [-0.23, 0.93, 25.61], [-5.01, 6.08, 37.89], [-5.83, 8.14, 37.38], [-4.7, 10.38, 36.73], [-3.9, 8.29, 36.2], [-6.18, 7.42, 35.21], [-5.39, 5.31, 34.58], [-4.28, 7.54, 33.95], [-5.07, 9.64, 33.3], [-5.01, 6.09, 32.4], [-5.8, 8.19, 31.75], [-4.69, 10.4, 31.1], [-3.9, 8.3, 30.45], [-6.18, 7.45, 29.57], [-5.4, 5.35, 28.88], [-4.34, 7.58, 28.23], [-5.11, 9.7, 27.61], [-5.15, 6.28, 26.55], [-6.06, 8.44, 25.87], [-4.62, 10.42, 25.51], [-3.85, 8.37, 25.62], [-2.8, 10.5, 37.89], [-3.62, 12.56, 37.38], [-6.91, 5.96, 36.73], [-6.11, 3.87, 36.2], [-3.97, 11.84, 35.21], [-3.18, 9.73, 34.58], [-2.07, 11.96, 33.95], [-7.28, 5.22, 33.3], [-2.8, 10.51, 32.4], [-3.59, 12.62, 31.75], [-6.9, 5.98, 31.1], [-6.12, 3.88, 30.45], [-3.99, 11.86, 29.51], [-3.2, 9.77, 28.93], [-2.04, 11.92, 28.28], [-7.24, 5.15, 27.58], [-2.58, 10.44, 26.64], [-3.57, 12.44, 26.18], [-6.81, 5.69, 25.18], [-6.21, 3.44, 24.85], [-2.06, 4.61, 37.89], [-2.88, 6.66, 37.38], [-1.76, 8.9, 36.73], [-0.96, 6.82, 36.2], [-3.23, 5.95, 35.21], [-2.45, 3.84, 34.58], [-1.34, 6.06, 33.95], [-2.12, 8.17, 33.3], [-2.06, 4.61, 32.4], [-2.85, 6.72, 31.75], [-1.74, 8.93, 31.1], [-0.96, 6.82, 30.45], [-3.25, 5.97, 29.53], [-2.46, 3.87, 28.9], [-1.33, 6.0, 28.29], [-2.12, 8.11, 27.8], [-2.0, 4.61, 26.52], [-2.89, 6.59, 26.33], [-1.61, 8.68, 25.57], [-1.19, 6.57, 24.84], [0.15, 9.03, 37.89], [-0.67, 11.08, 37.38], [-3.97, 4.48, 36.73], [-3.17, 2.4, 36.2], [-1.02, 10.37, 35.21], [-0.24, 8.26, 34.58], [0.87, 10.48, 33.95], [-4.33, 3.75, 33.3], [0.15, 9.03, 32.4], [-0.64, 11.14, 31.75], [-3.95, 4.51, 31.1], [-3.17, 2.4, 30.45], [-1.03, 10.37, 29.57], [-0.17, 8.24, 28.98], [0.86, 10.52, 28.32], [-4.33, 3.77, 27.58], [0.11, 9.01, 26.89], [-0.38, 11.0, 26.02], [-4.23, 4.52, 25.43], [-2.97, 2.81, 24.73]], "relaxed_positions_A": [[-2.21, 6.63, 6.99], [-4.42, 4.42, 6.91], [-4.42, 4.43, 10.02], [-2.21, 6.63, 10.05], [-2.21, 6.63, 13.16], [-4.42, 4.42, 13.16], [-4.42, 4.42, 16.29], [-2.21, 6.63, 16.29], [-2.15, 6.64, 19.38], [-4.41, 4.46, 19.34], [-4.41, 4.6, 22.4], [-2.06, 6.6, 22.49], [-2.21, 11.05, 6.99], [-4.42, 8.84, 6.91], [-4.42, 8.85, 10.02], [-2.21, 11.05, 10.05], [-2.21, 11.05, 13.16], [-4.42, 8.84, 13.16], [-4.42, 8.84, 16.29], [-2.21, 11.05, 16.29], [-2.19, 11.08, 19.42], [-4.38, 8.83, 19.43], [-4.42, 8.83, 22.54], [-2.15, 11.2, 22.6], [-6.63, 6.63, 6.99], [0.0, 0.0, 6.91], [-8.84, 4.43, 10.02], [-6.63, 6.63, 10.05], [-6.63, 6.63, 13.16], [0.0, 0.0, 13.16], [0.0, 0.0, 16.29], [-6.63, 6.63, 16.29], [-6.65, 6.63, 19.43], [4.4, 8.83, 19.45], [4.38, 8.82, 22.66], [-6.66, 6.59, 22.59], [2.21, 6.63, 6.99], [0.0, 4.42, 6.91], [0.0, 4.43, 10.02], [2.21, 6.63, 10.05], [2.21, 6.63, 13.16], [0.0, 4.42, 13.16], [0.0, 4.42, 16.29], [2.21, 6.63, 16.29], [2.2, 6.62, 19.32], [0.0, 4.4, 19.42], [0.02, 4.29, 22.66], [2.21, 6.56, 22.3], [-2.21, 2.21, 6.99], [0.0, 8.84, 6.91], [0.0, 8.85, 10.02], [-2.21, 2.21, 10.05], [-2.21, 2.21, 13.16], [0.0, 8.84, 13.16], [0.0, 8.84, 16.29], [-2.21, 2.21, 16.29], [-2.22, 2.21, 19.34], [0.0, 8.86, 19.44], [0.03, 8.89, 22.72], [-2.34, 2.25, 22.37], [0.89, 3.11, 37.95], [0.07, 5.17, 37.43], [1.2, 7.41, 36.78], [1.99, 5.32, 36.25], [-0.28, 4.45, 35.26], [0.5, 2.35, 34.64], [1.62, 4.57, 34.01], [0.83, 6.68, 33.35], [0.89, 3.12, 32.45], [0.1, 5.23, 31.81], [1.21, 7.44, 31.15], [1.99, 5.33, 30.51], [-0.29, 4.44, 29.59], [0.54, 2.33, 28.92], [1.57, 4.57, 28.28], [0.79, 6.62, 27.59], [0.98, 3.03, 26.67], [0.31, 5.11, 25.78], [0.81, 7.54, 25.49], [2.14, 5.99, 24.65], [3.1, 7.53, 37.95], [2.28, 9.59, 37.43], [-1.01, 2.99, 36.78], [-0.22, 0.9, 36.25], [1.93, 8.87, 35.26], [2.71, 6.77, 34.64], [3.83, 8.99, 34.01], [-1.38, 2.26, 33.35], [3.1, 7.54, 32.45], [2.31, 9.65, 31.81], [-1.0, 3.02, 31.15], [-0.22, 0.91, 30.51], [1.97, 8.86, 29.58], [2.74, 6.74, 28.88], [3.76, 9.0, 28.17], [-1.41, 2.31, 27.67], [2.94, 7.68, 26.4], [1.99, 9.84, 26.03], [-0.94, 2.99, 25.55], [-0.25, 0.94, 25.62], [-5.0, 6.06, 37.95], [-5.82, 8.11, 37.43], [-4.7, 10.36, 36.78], [-3.9, 8.27, 36.25], [-6.18, 7.4, 35.26], [-5.39, 5.29, 34.64], [-4.28, 7.52, 34.01], [-5.07, 9.62, 33.35], [-5.0, 6.06, 32.45], [-5.79, 8.17, 31.81], [-4.69, 10.38, 31.15], [-3.9, 8.27, 30.51], [-6.17, 7.43, 29.58], [-5.39, 5.31, 28.93], [-4.28, 7.52, 28.32], [-5.14, 9.56, 27.57], [-5.12, 6.31, 26.58], [-6.12, 8.43, 25.72], [-4.64, 10.4, 25.53], [-3.88, 8.35, 25.59], [-2.79, 10.48, 37.95], [-3.61, 12.53, 37.43], [-6.91, 5.94, 36.78], [-6.11, 3.85, 36.25], [-3.97, 11.82, 35.26], [-3.18, 9.71, 34.64], [-2.07, 11.94, 34.01], [-7.28, 5.2, 33.35], [-2.79, 10.48, 32.45], [-3.58, 12.59, 31.81], [-6.9, 5.96, 31.15], [-6.11, 3.85, 30.51], [-4.0, 11.88, 29.56], [-3.27, 9.77, 28.96], [-2.07, 11.91, 28.31], [-7.24, 5.16, 27.62], [-2.61, 10.46, 26.65], [-3.57, 12.46, 26.19], [-6.81, 5.71, 25.26], [-6.17, 3.46, 24.91], [-2.06, 4.59, 37.95], [-2.87, 6.64, 37.43], [-1.75, 8.88, 36.78], [-0.95, 6.8, 36.25], [-3.23, 5.93, 35.26], [-2.44, 3.82, 34.64], [-1.33, 6.04, 34.01], [-2.12, 8.15, 33.35], [-2.06, 4.59, 32.45], [-2.84, 6.7, 31.81], [-1.74, 8.91, 31.15], [-0.95, 6.8, 30.51], [-3.22, 5.93, 29.58], [-2.47, 3.84, 28.96], [-1.32, 5.98, 28.32], [-2.12, 8.14, 27.82], [-2.0, 4.64, 26.52], [-2.87, 6.62, 26.36], [-1.62, 8.71, 25.59], [-1.19, 6.6, 24.88], [0.15, 9.01, 37.95], [-0.66, 11.06, 37.43], [-3.96, 4.46, 36.78], [-3.16, 2.38, 36.25], [-1.02, 10.35, 35.26], [-0.23, 8.24, 34.64], [0.88, 10.46, 34.01], [-4.33, 3.73, 33.35], [0.15, 9.01, 32.45], [-0.63, 11.12, 31.81], [-3.95, 4.49, 31.15], [-3.16, 2.38, 30.51], [-1.05, 10.36, 29.59], [-0.2, 8.24, 29.06], [0.89, 10.49, 28.36], [-4.33, 3.74, 27.62], [0.1, 8.98, 26.95], [-0.37, 10.98, 26.06], [-4.21, 4.53, 25.5], [-2.98, 2.83, 24.74]], "largest_force_eV_per_A": 0.057}, "run_times": ["structure search with the learned potential PET-MAD and D3 (180 atoms): 191 s on 16 vCPUs (AMD EPYC).", "r²SCAN+rVV10 potentials and edges of a bulk crystal in our DFT code (2 atoms): 7 s on 16 vCPUs (Intel Xeon).", "HSE06 band edges of a bulk crystal in our DFT code (2 atoms): 6 s on 16 vCPUs (AMD EPYC).", "r²SCAN+rVV10 relaxation of a slab in our DFT code, 3 runs (60 to 180 atoms): 29 to 667 s each on 16 vCPUs (AMD EPYC, Intel Xeon).", "r²SCAN+rVV10 single point of a slab in our DFT code (180 atoms): 308 s on 60 vCPUs (AMD EPYC).", "r²SCAN+rVV10 single point of a slab in our DFT code, 2 runs (60 to 120 atoms): 69 to 284 s each on 16 vCPUs (AMD EPYC, Intel Xeon)."]}